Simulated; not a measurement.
{"formula": "Mg3Au4", "space_group": "I4/mmm", "property": "plasma frequency and Fermi velocity", "method": {"name": "r²SCAN", "program": "The DFT code and BoltzTraP2 26.3.1", "known_error": "In our tests on 28 metals, its plasma frequencies missed the measured ones by 13% in the median and were mostly too high, most of all in the magnets Fe and FeSn, at 1.7 and 2.6 times the measured."}, "notes": ["BoltzTraP2 interpolated the bands from 157 irreducible k-points. The sums over the Fermi surface are at 300 K, without spin–orbit coupling. The plasma frequency is Drude's, unscreened. All electrons are taken to have one mean free path λ, which isn't calculated. Correlations that make electrons heavier are left out."], "values": {"plasma_frequency_eV": 7.54, "rms_fermi_velocity_1e5_m_per_s": 12.1, "resistivity_times_mean_free_path_1e-16_ohm_m2": 10.9, "lowest_plasma_frequency_eV": 7.35, "highest_plasma_frequency_eV": 7.64, "resistivity_times_mean_free_path_along_best_axis_1e-16_ohm_m2": 10.4, "resistivity_times_mean_free_path_along_worst_axis_1e-16_ohm_m2": 12.0}, "structure": {"cell": {"a": 3.38, "c": 21.446}, "sites": [["Mg", "2a", 0, 0, 0], ["Mg", "4e", 0, 0, 0.1461], ["Au", "4e", 0, 0, 0.2888], ["Au", "4e", 0, 0, 0.4283]], "relaxed_in": "r²SCAN", "starting_structure": "a guess, made by putting other elements into another crystal's structure, and relaxing or resizing it with learned potentials"}, "ground_state": {"method": "r²SCAN", "program": "dft", "energy_above_hull_meV_per_atom": 8, "magnetic_order": "none"}, "notes_on_the_results": {"notes": ["The plasma frequency is 7.64 eV in the ab plane and 7.35 along c, with a root mean square of 7.54. On their own k-mesh, these sums have 0.26 states per eV and atom at the Fermi level.", "The resistivity times λ is 10.4 × 10⁻¹⁶ Ω m² in the ab plane and 12.0 along c, with a harmonic mean of 10.9."]}, "run_times": {"this_property": ["r²SCAN single point with band energies, 2 runs (7 atoms, 400 k-points): 14 s (bands at 72 k-points) and 16 s (bands at 157 k-points) on 4 vCPUs (AMD EPYC).", "r²SCAN single point with band energies (7 atoms, 400 k-points, bands at 320 k-points): 10 s on 16 vCPUs (AMD EPYC).", "BoltzTraP2, band interpolation and Boltzmann transport, 2 runs (7 atoms, 4 bands): 8 s (72 irreducible k-points) and 8 s (157 irreducible k-points) on 4 vCPUs (AMD EPYC).", "Together these used 5.7 vCPU-minutes."]}}